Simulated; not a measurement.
{"formula": "Hf2V2Ru", "space_group": "I4/mmm", "property": "Bader charges", "method": {"name": "r²SCAN, with Bader's analysis of the density", "program": "our DFT code", "known_error": "In our tests on over 100 crystals, our DFT code's and VASP's mean charges of an element differed by 0.01 e in the median, and by about 0.3 e at most, in perchlorates, where our DFT code's match a calculation with all the electrons."}, "notes": ["A Bader charge is not an oxidation state: in a salt it's usually smaller, and in an alloy it also counts how the atoms share the space.", "Our own script averages the atoms' charges, and gives any maximum of the density on a bond between two like atoms of a non-metal or metalloid to those atoms.", "Electrons between the atoms, as in an electride, count as an atom's unless the density has a maximum there.", "The values leave out spin–orbit coupling.", "The remaining notes are on the crystal's structure and ground state.", "r²SCAN can give a metal moments that are too large, or that the real one lacks, and can choose the wrong order.", "r²SCAN's large moments on V made several metals' volumes over 5% too large in our tests."], "caution": "The crystal's structure or ground state is in some doubt; see the notes after the results.", "structure": {"cell": {"a": 3.227, "c": 16.312}, "sites": [["Hf", "4e", 0, 0, 0.4012], ["V", "4e", 0, 0, 0.2058], ["Ru", "2a", 0, 0, 0]], "relaxed_in": "r²SCAN", "starting_structure": "a guess, made by putting other elements into a known structure and scaling its cell"}, "values": {"mean_charges_e": {"Hf": 1.11, "V": -0.22, "Ru": -1.78}, "mean_basin_volumes_Å3": {"Hf": 15.1, "V": 16.4, "Ru": 22.0}}, "ground_state": {"method": "r²SCAN", "program": "our DFT code", "energy_above_hull_meV_per_atom": 44, "magnetic_order": "antiferromagnetic"}, "notes_on_the_results": {"notes": ["The remaining notes are on the crystal's structure and ground state.", "In its magnetic order, a distortion strains the crystal by up to 0.8%, which is averaged out in the structure that is given."]}, "run_times": {"this_property": ["Our DFT code, r²SCAN single point with Bader charges (10 atoms, 540 k-points, spin-polarised): 45 s on 16 vCPUs (AMD EPYC)."]}}